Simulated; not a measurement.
{"formula": "Ta2Ru5P", "space_group": "Pbam", "property": "plasma frequency and Fermi velocity", "method": {"name": "r²SCAN", "program": "The DFT code and BoltzTraP2 26.3.1", "known_error": "In our tests on 28 metals, its plasma frequencies missed the measured ones by 13% in the median and were mostly too high, most of all in the magnets Fe and FeSn, at 1.7 and 2.6 times the measured."}, "notes": ["BoltzTraP2 interpolated the bands from 168 irreducible k-points. The sums over the Fermi surface are at 300 K, without spin–orbit coupling. The plasma frequency is Drude's, unscreened. All electrons are taken to have one mean free path λ, which isn't calculated. Correlations that make electrons heavier are left out."], "structure": {"cell": {"a": 5.403, "b": 10.47, "c": 4.007}, "sites": [["Ta", "4g", 0.1591, 0.1429, 0], ["Ru", "2b", 0, 0, 0.5], ["Ru", "4g", 0.1704, 0.3975, 0], ["Ru", "4h", 0.0895, 0.7433, 0.5], ["P", "2d", 0, 0.5, 0.5]], "relaxed_in": "r²SCAN", "starting_structure": "a guess, made by putting other elements into another crystal's structure, and relaxing or resizing it with learned potentials"}, "values": {"plasma_frequency_eV": 2.71, "rms_fermi_velocity_1e5_m_per_s": 3.53, "resistivity_times_mean_free_path_1e-16_ohm_m2": 24.6, "lowest_plasma_frequency_eV": 2.34, "highest_plasma_frequency_eV": 2.96, "resistivity_times_mean_free_path_along_best_axis_1e-16_ohm_m2": 21.8, "resistivity_times_mean_free_path_along_worst_axis_1e-16_ohm_m2": 30.3}, "ground_state": {"method": "r²SCAN", "program": "dft", "energy_above_hull_meV_per_atom": 0, "magnetic_order": "none"}, "notes_on_the_results": {"notes": ["The plasma frequency is 2.96 eV along a, 2.80 along c and 2.34 along b, with a root mean square of 2.71. On their own k-mesh, these sums have 0.32 states per eV and atom at the Fermi level.", "The resistivity times λ is 21.8 × 10⁻¹⁶ Ω m² along a, 23.2 along c and 30.3 along b, with a harmonic mean of 24.6."]}, "run_times": {"this_property": ["r²SCAN single point with band energies, 3 runs (16 atoms, 192 k-points): from 10 s (bands at 70 k-points) to 49 s (bands at 320 k-points) on 16 vCPUs (Intel Xeon), summing to 97 s.", "BoltzTraP2, band interpolation and Boltzmann transport, 2 runs (16 atoms): 2 s (9 bands, 70 irreducible k-points) and 2 s (10 bands, 168 irreducible k-points) on 4 vCPUs (AMD EPYC).", "Together these used 26 vCPU-minutes."]}}